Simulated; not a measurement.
{"material": "Fd-3m C(100) on Ia-3 Ho₂O₃(110)", "family": "junctions of semiconductors and insulators", "design": {"substrate": "Ho2O3", "film": "C", "fit": 1}, "method": "One abrupt interface between two stoichiometric slabs in vacuum, at 0 K, with the film strained to the substrate. Indices are on the axes of each space group's standard setting. Each crystal was relaxed beforehand in r²SCAN+rVV10 in VASP. The learned potential PET-MAD ranked its faces and endings, and with D3 chose the arrangement, and but for magnetic metals and some other magnets set the film's thinning and inner displacements and each slab's far face, which DFT holds as they are. r²SCAN+rVV10 in our DFT code (PAW, 480 eV, dipole correction) relaxed up to 6 Å on each side of the interface, and the same atoms of each slab alone, for up to three pairs of endings. The values are those of the pair with the highest work of separation less the cost of its two cuts, which is the potential's less what the bare slabs gain in DFT. Band edges are those of the unstrained bulk crystals in HSE06, plus any spin–orbit shift from r²SCAN in VASP, lined up by the atoms' potentials in each slab's middle, and followed to the interface along any field there.", "check_against_measurements": {"summary": "The valence offsets were compared with published measurements on 103 pairs, whatever face was measured, and the conduction offsets on 40, many of them derived from measured gaps. They were 0.91 and 0.93 eV off (root mean square). Half of the valence offsets were within 0.38 eV, but 19 missed by over 1 eV, and the worst by 3.9 eV. Sorted afterwards, those with a face that is said to be made neutral by a partly filled plane, or with a warning of a field, did no better than predicting no change, and those with a gap of over 6 eV were about 1.2 eV off. The work and the dipole are unchecked. About a fifth of the library was added after this comparison: most of its magnets, ordered alloys and semimetals, every crystal of over 24 atoms, and those with Pr, Nd or a noble gas.", "properties": {"valence offset": {"bar": "missed, with a mean error in a change of 0.92 eV, against a bar of 0.35 and 1.76 for predicting no change", "least_change_taken_as_resolved": "0.95 eV"}, "conduction offset": {"bar": "missed, with a mean error in a change of 0.70 eV, against a bar of 0.35 and 1.42 for predicting no change", "least_change_taken_as_resolved": "0.95 eV"}}}, "known_limit": "Where our DFT code holds a lanthanide's 4f shell in the core, it uses pslibrary's PAW files with an added f projector. That projector was set by agreement with VASP, so a repeat in VASP isn't wholly independent. Our DFT code often warns that a k-mesh, which is shifted off Γ, lacks the crystal's symmetry. For 107 bulk crystals with that warning, the HSE06 gaps were within 0.1 eV of VASP's. Its effect on the slabs is untested.", "warnings": ["The 4f electrons of Ho are held in the core, as for a trivalent atom, by pslibrary's PAW files with an added f projector that was set by agreement with VASP.", "Only those faces of Ho₂O₃ that have small cells were tried, so it may have one of lower energy.", "Nothing tests how far the two crystals would react in time, or whether this interface could be grown. Other faces, endings or oxygen contents can give very different values."], "caution": "Some of these results are doubtful; see the notes after them.", "substrate": {"formula": "Ho2O3", "space_group": "Ia-3", "lattice_lengths_A": [10.5, 10.5, 10.5], "face": "(110)", "cells_in_the_ending": 1, "outer_planes_before_relaxing": "Ho₃O₃, HoO₃ at 0.4 Å, HoO₃ at 1.9 Å, Ho₃O₂ at 2.2 Å", "on_the_relaxed_bare_face": "each element's outermost atom lies at a depth of 0.0 Å for O and 0.1 Å for Ho", "hse06_gap_eV": 5.54, "r2scan_rvv10_gap_without_spin_orbit_coupling_eV": 4.48, "spin_orbit_coupling_included": true, "bare_ionisation_energy_eV": 5.9, "bare_electron_affinity_eV": 0.37}, "film": {"formula": "C", "space_group": "Fd-3m", "lattice_lengths_A": [3.559, 3.559, 3.559], "face": "(100)", "cells_in_the_ending": 1, "outer_planes_before_relaxing": "C, C at 0.9 Å, C at 1.8 Å, C at 2.7 Å", "note": "The lattice lengths are the unstrained crystal's, and the bare levels the strained film's.", "hse06_gap_eV": 5.3, "r2scan_rvv10_gap_without_spin_orbit_coupling_eV": 4.34, "spin_orbit_coupling_included": false, "bare_ionisation_energy_eV": 6.87, "bare_electron_affinity_eV": 1.57}, "fit": "12 cells of C(100) on 1 of Ho₂O₃(110), with [05-1] along [1-1-1], in 78.0 Å² and 316 atoms; the film is strained by +4.3% and −1.7% in the plane and −0.2% along its normal", "values": {"valence_offset_eV": 2.06, "conduction_offset_eV": 1.82, "work_of_separation_J_per_m2": 1.82, "shortest_distance_across_A": 1.41, "interface_dipole_eV": 3.02, "alignment": "staggered (type II), with the lower conduction edge in Ho₂O₃ and the higher valence edge in C"}, "standard_errors": {}, "definitions": {"valence_offset_eV": "The film's valence edge less the substrate's.", "conduction_offset_eV": "The film's conduction edge less the substrate's.", "work_of_separation_J_per_m2": "The energy to part the interface into two relaxed slabs, with the film still strained.", "shortest_distance_across_A": "The shortest distance between an atom of the substrate and one of the film.", "interface_dipole_eV": "How far joining raises the film's levels against the substrate's, from where a common vacuum level puts them."}, "search": ["the learned potential PET-MAD, with D3's dispersion, relaxed 32 placings of 2 pairs of endings, and has a work of separation of 1.62 J/m² for this one", "Ho₂O₃ ends, before relaxing and in one cell of its face, in Ho₃O₃, HoO₃ at 0.4 Å, HoO₃ at 1.9 Å, Ho₃O₂ at 2.2 Å", "C ends, before relaxing and in one cell of its face, in C, C at 0.9 Å, C at 1.8 Å, C at 2.7 Å", "the far face of C, away from the interface, is capped with hydrogen, which the count of atoms includes", "the potential has no spin, and was given Y in place of Ho"], "other_endings": ["in the same DFT with Ho₂O₃ ending in HoO₃, Ho₃O₂ at 0.4 Å, O at 0.6 Å, Ho₃O₃ at 2.1 Å, which ranks 0.24 J/m² behind: valence offset +1.67 eV, conduction offset +1.44 eV, dipole +2.43 eV and work of separation 1.58 J/m², with a bare ionisation energy of 6.11 eV for Ho₂O₃ and C–O nearest across (its joined cell's furthest atom, of C, moved 0.68 Å; less sure, for next to no gap in the joined cell and states deep in a bare slab's gap)"], "bonding": "shortest distance across 1.41 Å (C–O, the film's atom first); contacts within 1.17 times their covalent radii and 0.7 Å of both atoms' shortest: C–O 5.1 per nm² at 1.41–1.44 Å, C–Ho 20.5 per nm² at 2.37–3.06 Å", "structure": {"cell_A": [[9.093, 0.0, 0.0], [-3.031, 8.573, 0.0], [0.0, 0.0, 46.08]], "symbols": "O Ho O O Ho Ho O O Ho O Ho O O O Ho Ho O O O Ho O Ho O O Ho Ho O O Ho O Ho O O O Ho Ho O O O Ho O Ho O O Ho Ho O O Ho O Ho O O O Ho Ho O O O Ho O Ho O O Ho Ho O O Ho O Ho O O O Ho Ho O O O Ho O Ho O O Ho Ho O O Ho O Ho O O O Ho Ho O O O Ho C C C C C C C C C C C C C C C C H H C C C C C C C C C C C C C C C C H H C C C C C C C C C C C C C C C C H H C C C C C C C C C C C C C C C C H H C C C C C C C C C C C C C C C C H H C C C C C C C C C C C C C C C C H H C C C C C C C C C C C C C C C C H H C C C C C C C C C C C C C C C C H H C C C C C C C C C C C C C C C C H H C C C C C C C C C C C C C C C C H H C C C C C C C C C C C C C C C C H H C C C C C C C C C C C C C C C C H H", "substrate_atoms": 100, "positions_from_the_learned_potential_A": [[0.84, 4.23, 6.55], [4.29, 0.21, 6.73], [3.81, 2.33, 6.61], [6.61, 5.89, 6.76], [1.52, 2.2, 6.91], [4.58, 6.48, 6.95], [2.43, 6.91, 6.8], [-0.67, 1.92, 7.12], [-1.25, 4.13, 7.1], [2.26, 0.01, 7.16], [1.71, 5.3, 8.27], [5.21, 7.76, 8.52], [5.2, 0.79, 8.57], [4.01, 5.18, 8.55], [4.37, 2.97, 8.66], [-1.7, 7.21, 8.6], [6.55, 3.36, 8.82], [2.05, 3.07, 8.84], [-0.47, 5.35, 8.81], [7.42, 1.24, 8.92], [-0.73, 8.48, 10.23], [4.34, 6.56, 10.35], [2.03, 6.37, 10.31], [-0.46, 2.29, 10.5], [-1.5, 4.3, 10.57], [1.51, 8.57, 10.59], [6.54, 6.29, 10.64], [4.03, 2.21, 10.8], [1.72, 2.02, 10.8], [6.8, 0.07, 10.9], [-1.32, 7.36, 12.21], [6.53, 3.21, 12.29], [4.02, 5.54, 12.3], [-0.47, 5.21, 12.38], [1.71, 5.64, 12.45], [7.77, 1.35, 12.45], [2.04, 3.44, 12.53], [0.85, 7.78, 12.61], [0.85, 0.8, 12.62], [4.35, 3.35, 12.69], [3.88, 8.57, 13.99], [7.38, 4.43, 14.07], [-2.31, 6.67, 14.08], [3.75, 1.82, 14.22], [4.55, 6.43, 14.31], [1.52, 2.14, 14.31], [-0.72, 2.46, 14.4], [2.31, 6.19, 14.54], [1.71, 8.43, 14.55], [5.21, 4.29, 14.63], [7.77, 0.93, 15.92], [2.18, 3.49, 16.0], [-0.85, 5.08, 16.01], [0.99, 0.85, 16.09], [-1.71, 7.22, 16.17], [4.35, 2.94, 16.17], [0.47, 7.65, 16.24], [5.07, 7.32, 16.32], [5.59, 1.08, 16.33], [1.32, 5.5, 16.41], [5.34, 4.2, 17.7], [1.32, 2.28, 17.78], [8.1, 2.1, 17.79], [2.56, 6.57, 17.93], [4.55, -0.0, 18.02], [-1.52, 4.29, 18.02], [3.5, 2.0, 18.11], [-2.04, 6.47, 18.25], [4.74, 6.29, 18.26], [0.72, 4.37, 18.34], [4.71, 3.07, 19.67], [0.48, 7.54, 19.78], [1.01, 1.33, 19.83], [5.56, 0.94, 19.87], [7.76, 1.32, 19.86], [1.69, 5.64, 19.89], [5.1, 7.7, 19.96], [6.89, 3.49, 20.09], [3.83, 5.05, 20.0], [-1.7, 7.65, 20.14], [0.8, 4.39, 21.56], [4.35, 0.15, 21.59], [3.76, 2.34, 21.7], [6.94, 6.05, 21.68], [1.47, 2.16, 21.87], [4.59, 6.3, 21.73], [2.39, 6.86, 21.81], [8.31, 1.87, 21.97], [-1.32, 4.07, 22.06], [2.19, 0.02, 22.1], [1.69, 5.52, 23.43], [5.43, 7.72, 23.16], [5.17, 0.67, 23.9], [3.73, 4.84, 23.06], [4.27, 2.94, 23.76], [-1.65, 7.24, 23.62], [6.68, 3.05, 23.96], [1.42, 3.37, 24.0], [-0.73, 5.15, 24.06], [7.5, 0.89, 23.71], [-1.97, 7.59, 38.55], [6.03, 8.18, 37.71], [5.27, 7.11, 36.81], [6.28, 6.4, 35.93], [-2.05, 7.47, 35.04], [6.03, 8.19, 34.16], [5.27, 7.12, 33.27], [6.28, 6.4, 32.38], [-2.05, 7.47, 31.5], [6.03, 8.19, 30.61], [5.27, 7.12, 29.72], [6.3, 6.4, 28.84], [-2.05, 7.48, 27.89], [6.03, 8.18, 26.96], [5.2, 7.02, 26.17], [5.96, 5.92, 25.47], [-1.4, 8.4, 38.86], [-2.24, 7.2, 39.53], [0.05, 6.16, 38.55], [-1.04, 6.75, 37.71], [-1.8, 5.68, 36.81], [-0.79, 4.97, 35.93], [-0.03, 6.04, 35.04], [-1.04, 6.76, 34.16], [-1.8, 5.69, 33.27], [-0.79, 4.97, 32.38], [-0.03, 6.04, 31.5], [-1.04, 6.76, 30.61], [-1.8, 5.69, 29.72], [-0.77, 4.99, 28.84], [-0.03, 6.04, 27.88], [-1.04, 6.77, 26.97], [-1.85, 5.6, 26.19], [-1.04, 4.63, 25.35], [0.63, 6.97, 38.86], [-0.22, 5.77, 39.53], [2.07, 4.73, 38.55], [0.98, 5.32, 37.71], [0.22, 4.26, 36.81], [1.23, 3.54, 35.93], [1.99, 4.62, 35.04], [0.98, 5.33, 34.16], [0.22, 4.26, 33.27], [1.23, 3.54, 32.38], [1.99, 4.62, 31.5], [0.98, 5.33, 30.61], [0.22, 4.26, 29.72], [1.23, 3.55, 28.83], [1.98, 4.6, 27.88], [0.99, 5.33, 26.96], [0.18, 4.16, 26.13], [0.95, 3.06, 25.3], [2.65, 5.55, 38.86], [1.8, 4.34, 39.53], [3.59, 6.88, 38.55], [2.49, 7.47, 37.71], [1.74, 6.4, 36.81], [2.75, 5.69, 35.93], [3.51, 6.76, 35.04], [2.5, 7.47, 34.16], [1.74, 6.4, 33.27], [2.75, 5.69, 32.38], [3.51, 6.76, 31.5], [2.5, 7.47, 30.61], [1.74, 6.4, 29.72], [2.74, 5.67, 28.82], [3.48, 6.77, 28.01], [2.46, 7.49, 27.17], [1.78, 6.51, 26.15], [3.1, 6.18, 25.48], [4.16, 7.69, 38.86], [3.32, 6.49, 39.53], [5.61, 5.45, 38.55], [4.51, 6.04, 37.71], [3.76, 4.97, 36.81], [4.77, 4.26, 35.93], [5.53, 5.33, 35.04], [4.52, 6.04, 34.16], [3.76, 4.97, 33.27], [4.77, 4.26, 32.38], [5.53, 5.33, 31.5], [4.52, 6.04, 30.61], [3.76, 4.97, 29.72], [4.76, 4.25, 28.83], [5.53, 5.32, 28.03], [4.52, 6.05, 27.22], [3.83, 5.08, 26.18], [5.12, 4.75, 25.49], [6.18, 6.26, 38.86], [5.34, 5.06, 39.53], [7.63, 4.02, 38.55], [6.53, 4.61, 37.71], [5.78, 3.54, 36.81], [6.79, 2.83, 35.93], [7.55, 3.9, 35.04], [6.54, 4.62, 34.16], [5.78, 3.54, 33.27], [6.79, 2.83, 32.38], [7.55, 3.9, 31.5], [6.54, 4.62, 30.61], [5.78, 3.54, 29.72], [6.78, 2.82, 28.84], [7.57, 3.9, 28.03], [6.58, 4.61, 27.2], [5.88, 3.66, 26.17], [7.06, 3.31, 25.31], [-0.89, 4.83, 38.86], [7.36, 3.63, 39.53], [0.56, 2.59, 38.55], [-0.54, 3.18, 37.71], [7.8, 2.11, 36.81], [-0.28, 1.4, 35.93], [0.47, 2.47, 35.04], [-0.54, 3.19, 34.16], [7.8, 2.11, 33.27], [-0.28, 1.4, 32.38], [0.47, 2.47, 31.5], [-0.54, 3.19, 30.61], [7.8, 2.11, 29.72], [-0.29, 1.39, 28.83], [0.46, 2.47, 28.0], [-0.53, 3.2, 27.15], [7.86, 2.23, 26.14], [-0.03, 1.77, 25.33], [1.13, 3.4, 38.86], [0.29, 2.2, 39.53], [2.58, 1.16, 38.55], [1.48, 1.75, 37.71], [0.73, 0.68, 36.81], [-1.29, 8.54, 35.93], [2.5, 1.04, 35.04], [1.48, 1.76, 34.16], [0.73, 0.69, 33.27], [-1.29, 8.54, 32.38], [2.5, 1.04, 31.5], [1.48, 1.76, 30.61], [0.73, 0.69, 29.72], [-1.29, 8.54, 28.84], [2.51, 1.04, 28.0], [1.46, 1.75, 27.18], [0.78, 0.78, 26.16], [2.02, 0.4, 25.38], [3.15, 1.97, 38.86], [2.31, 0.77, 39.53], [4.09, 3.3, 38.55], [3.0, 3.9, 37.71], [2.24, 2.83, 36.81], [3.25, 2.11, 35.93], [4.01, 3.19, 35.04], [3.0, 3.9, 34.16], [2.24, 2.83, 33.27], [3.25, 2.11, 32.38], [4.01, 3.19, 31.5], [3.0, 3.9, 30.61], [2.24, 2.83, 29.72], [3.26, 2.12, 28.84], [4.01, 3.18, 27.87], [2.99, 3.89, 26.95], [2.15, 2.68, 26.16], [2.91, 1.64, 25.37], [4.67, 4.12, 38.86], [3.82, 2.91, 39.53], [6.12, 1.87, 38.55], [5.02, 2.47, 37.71], [4.26, 1.4, 36.81], [5.27, 0.69, 35.93], [6.03, 1.76, 35.04], [5.02, 2.47, 34.16], [4.26, 1.4, 33.27], [5.27, 0.69, 32.38], [6.03, 1.76, 31.5], [5.02, 2.47, 30.61], [4.26, 1.4, 29.72], [5.28, 0.7, 28.83], [6.03, 1.77, 27.86], [5.02, 2.47, 26.94], [4.16, 1.27, 26.12], [4.92, 0.22, 25.29], [6.69, 2.69, 38.86], [5.84, 1.49, 39.53], [8.14, 0.45, 38.55], [7.04, 1.04, 37.71], [3.25, 8.54, 36.81], [4.26, 7.83, 35.93], [8.05, 0.33, 35.04], [7.04, 1.04, 34.16], [3.25, 8.54, 33.27], [4.26, 7.83, 32.38], [8.05, 0.33, 31.5], [7.04, 1.04, 30.61], [3.25, 8.54, 29.72], [4.26, 7.83, 28.84], [8.04, 0.32, 27.87], [7.03, 1.05, 26.94], [3.15, 8.44, 26.12], [3.93, 7.33, 25.47], [-0.39, 1.26, 38.86], [7.87, 0.06, 39.53], [1.57, 8.3, 38.55], [3.5, 0.32, 37.71], [-0.28, 7.83, 36.81], [0.73, 7.12, 35.93], [1.48, 8.19, 35.04], [3.51, 0.33, 34.16], [-0.28, 7.83, 33.27], [0.73, 7.12, 32.38], [1.48, 8.19, 31.5], [3.51, 0.33, 30.61], [-0.28, 7.83, 29.72], [0.72, 7.11, 28.85], [1.49, 8.17, 28.03], [3.53, 0.3, 27.17], [-0.22, 7.93, 26.14], [0.98, 7.48, 25.28], [5.17, 0.54, 38.86], [1.3, 7.92, 39.53]], "relaxed_positions_A": [[0.84, 4.23, 6.55], [4.29, 0.21, 6.73], [3.81, 2.33, 6.61], [6.61, 5.89, 6.76], [1.52, 2.2, 6.91], [4.58, 6.48, 6.95], [2.43, 6.91, 6.8], [-0.67, 1.92, 7.12], [-1.25, 4.13, 7.1], [2.26, 0.01, 7.16], [1.71, 5.3, 8.27], [5.21, 7.76, 8.52], [5.2, 0.79, 8.57], [4.01, 5.18, 8.55], [4.37, 2.97, 8.66], [-1.7, 7.21, 8.6], [6.55, 3.36, 8.82], [2.05, 3.07, 8.84], [-0.47, 5.35, 8.81], [7.42, 1.24, 8.92], [-0.73, 8.48, 10.23], [4.34, 6.56, 10.35], [2.03, 6.37, 10.31], [-0.46, 2.29, 10.5], [-1.5, 4.3, 10.57], [1.51, 8.57, 10.59], [6.54, 6.29, 10.64], [4.03, 2.21, 10.8], [1.72, 2.02, 10.8], [6.8, 0.07, 10.9], [-1.32, 7.36, 12.21], [6.53, 3.21, 12.29], [4.02, 5.54, 12.3], [-0.47, 5.21, 12.38], [1.71, 5.64, 12.45], [7.77, 1.35, 12.45], [2.04, 3.44, 12.53], [0.85, 7.78, 12.61], [0.85, 0.8, 12.62], [4.35, 3.35, 12.69], [3.88, 8.57, 13.99], [7.38, 4.43, 14.07], [-2.31, 6.67, 14.08], [3.75, 1.82, 14.22], [4.55, 6.43, 14.31], [1.52, 2.14, 14.31], [-0.72, 2.46, 14.4], [2.31, 6.19, 14.54], [1.71, 8.43, 14.55], [5.21, 4.29, 14.63], [7.77, 0.93, 15.92], [2.18, 3.49, 16.0], [-0.85, 5.08, 16.01], [0.99, 0.85, 16.09], [-1.71, 7.22, 16.17], [4.35, 2.94, 16.17], [0.47, 7.65, 16.24], [5.07, 7.32, 16.32], [5.59, 1.08, 16.33], [1.32, 5.5, 16.41], [5.34, 4.2, 17.7], [1.32, 2.28, 17.78], [8.1, 2.1, 17.79], [2.56, 6.57, 17.93], [4.55, 0.0, 18.02], [-1.52, 4.29, 18.02], [3.5, 2.0, 18.11], [-2.04, 6.47, 18.25], [4.74, 6.29, 18.26], [0.72, 4.37, 18.34], [4.72, 3.07, 19.65], [0.47, 7.54, 19.74], [1.0, 1.33, 19.79], [5.57, 0.93, 19.83], [7.76, 1.32, 19.84], [1.72, 5.65, 19.87], [5.09, 7.71, 19.91], [6.88, 3.47, 20.04], [3.85, 5.06, 19.96], [-1.73, 7.66, 20.12], [0.8, 4.38, 21.46], [4.31, 0.14, 21.51], [3.77, 2.33, 21.62], [6.94, 6.05, 21.6], [1.47, 2.16, 21.85], [4.59, 6.32, 21.71], [2.39, 6.87, 21.74], [8.32, 1.89, 21.89], [-1.3, 4.08, 21.98], [2.18, 0.02, 22.02], [1.67, 5.54, 23.34], [5.49, 7.8, 23.0], [5.22, 0.74, 23.8], [3.69, 4.83, 22.94], [4.32, 2.97, 23.65], [-1.64, 7.23, 23.53], [6.69, 3.07, 23.81], [1.4, 3.4, 23.86], [-0.74, 5.16, 23.93], [7.51, 0.91, 23.63], [-1.98, 7.61, 38.41], [6.02, 8.2, 37.57], [5.26, 7.13, 36.68], [6.28, 6.42, 35.79], [-2.06, 7.49, 34.91], [6.02, 8.2, 34.02], [5.27, 7.13, 33.14], [6.28, 6.42, 32.25], [-2.06, 7.49, 31.36], [6.02, 8.2, 30.47], [5.27, 7.13, 29.58], [6.28, 6.43, 28.7], [-2.06, 7.49, 27.74], [6.02, 8.21, 26.81], [5.2, 7.04, 26.01], [5.97, 5.96, 25.27], [-1.4, 8.42, 38.73], [-2.25, 7.22, 39.39], [0.04, 6.18, 38.41], [-1.05, 6.77, 37.57], [-1.81, 5.7, 36.68], [-0.8, 4.99, 35.79], [-0.04, 6.06, 34.91], [-1.05, 6.77, 34.02], [-1.81, 5.7, 33.14], [-0.8, 4.99, 32.25], [-0.04, 6.06, 31.36], [-1.05, 6.77, 30.47], [-1.81, 5.7, 29.58], [-0.79, 4.99, 28.7], [-0.03, 6.05, 27.74], [-1.05, 6.77, 26.82], [-1.86, 5.61, 26.05], [-1.04, 4.64, 25.21], [0.62, 6.99, 38.73], [-0.23, 5.79, 39.39], [2.07, 4.75, 38.41], [0.97, 5.34, 37.57], [0.21, 4.27, 36.68], [1.22, 3.56, 35.79], [1.98, 4.63, 34.91], [0.97, 5.35, 34.02], [0.21, 4.27, 33.14], [1.22, 3.56, 32.25], [1.98, 4.63, 31.36], [0.97, 5.35, 30.47], [0.21, 4.27, 29.58], [1.23, 3.57, 28.69], [1.99, 4.63, 27.74], [0.99, 5.34, 26.81], [0.17, 4.18, 25.99], [0.95, 3.09, 25.16], [2.64, 5.56, 38.73], [1.8, 4.36, 39.39], [3.58, 6.89, 38.41], [2.48, 7.48, 37.57], [1.73, 6.42, 36.68], [2.74, 5.7, 35.79], [3.5, 6.77, 34.91], [2.49, 7.49, 34.02], [1.73, 6.42, 33.14], [2.74, 5.7, 32.25], [3.5, 6.77, 31.36], [2.49, 7.49, 30.47], [1.73, 6.42, 29.58], [2.73, 5.7, 28.7], [3.49, 6.79, 27.87], [2.45, 7.51, 27.03], [1.78, 6.52, 26.01], [3.09, 6.18, 25.31], [4.15, 7.7, 38.73], [3.31, 6.5, 39.39], [5.6, 5.46, 38.41], [4.5, 6.05, 37.57], [3.75, 4.99, 36.68], [4.76, 4.27, 35.79], [5.52, 5.35, 34.91], [4.51, 6.06, 34.02], [3.75, 4.99, 33.14], [4.76, 4.27, 32.25], [5.52, 5.35, 31.36], [4.51, 6.06, 30.47], [3.75, 4.99, 29.58], [4.76, 4.27, 28.7], [5.53, 5.34, 27.88], [4.51, 6.07, 27.06], [3.83, 5.08, 26.01], [5.11, 4.76, 25.3], [6.17, 6.28, 38.73], [5.33, 5.07, 39.39], [7.62, 4.03, 38.41], [6.53, 4.63, 37.57], [5.77, 3.56, 36.68], [6.78, 2.84, 35.79], [7.54, 3.92, 34.91], [6.53, 4.63, 34.02], [5.77, 3.56, 33.14], [6.78, 2.85, 32.25], [7.54, 3.92, 31.36], [6.53, 4.63, 30.47], [5.77, 3.56, 29.58], [6.78, 2.84, 28.7], [7.55, 3.91, 27.88], [6.56, 4.63, 27.05], [5.86, 3.67, 26.03], [7.06, 3.31, 25.17], [-0.9, 4.85, 38.73], [7.35, 3.65, 39.39], [0.55, 2.61, 38.41], [-0.55, 3.2, 37.57], [7.79, 2.13, 36.68], [-0.29, 1.42, 35.79], [0.47, 2.49, 34.91], [-0.54, 3.2, 34.02], [7.79, 2.13, 33.14], [-0.29, 1.42, 32.25], [0.47, 2.49, 31.36], [-0.54, 3.2, 30.47], [7.79, 2.13, 29.58], [-0.3, 1.42, 28.69], [0.46, 2.49, 27.87], [-0.54, 3.21, 27.0], [7.86, 2.24, 25.99], [-0.02, 1.79, 25.17], [1.12, 3.42, 38.73], [0.28, 2.22, 39.39], [2.57, 1.18, 38.41], [1.47, 1.77, 37.57], [0.72, 0.7, 36.68], [-1.3, 8.56, 35.79], [2.49, 1.06, 34.91], [1.48, 1.77, 34.02], [0.72, 0.7, 33.14], [-1.3, 8.56, 32.25], [2.49, 1.06, 31.36], [1.48, 1.77, 30.47], [0.72, 0.7, 29.58], [-1.31, 8.55, 28.69], [2.48, 1.05, 27.87], [1.47, 1.77, 27.04], [0.77, 0.8, 26.01], [2.03, 0.43, 25.27], [3.14, 1.99, 38.73], [2.3, 0.79, 39.39], [4.09, 3.32, 38.41], [2.99, 3.91, 37.57], [2.23, 2.84, 36.68], [3.24, 2.13, 35.79], [4.0, 3.2, 34.91], [2.99, 3.92, 34.02], [2.23, 2.85, 33.14], [3.24, 2.13, 32.25], [4.0, 3.2, 31.36], [2.99, 3.92, 30.47], [2.23, 2.85, 29.58], [3.25, 2.13, 28.69], [4.0, 3.2, 27.74], [2.99, 3.91, 26.8], [2.16, 2.72, 26.02], [2.92, 1.67, 25.23], [4.66, 4.13, 38.73], [3.82, 2.93, 39.39], [6.11, 1.89, 38.41], [5.01, 2.48, 37.57], [4.25, 1.41, 36.68], [5.27, 0.7, 35.79], [6.02, 1.77, 34.91], [5.01, 2.49, 34.02], [4.25, 1.42, 33.14], [5.27, 0.7, 32.25], [6.02, 1.77, 31.36], [5.01, 2.49, 30.47], [4.25, 1.42, 29.58], [5.27, 0.71, 28.7], [6.02, 1.77, 27.74], [5.02, 2.49, 26.81], [4.18, 1.29, 25.99], [4.93, 0.25, 25.13], [6.68, 2.7, 38.73], [5.84, 1.5, 39.39], [8.13, 0.46, 38.41], [7.03, 1.05, 37.57], [3.24, 8.56, 36.68], [4.26, 7.85, 35.79], [8.04, 0.34, 34.91], [7.03, 1.06, 34.02], [3.24, 8.56, 33.14], [4.25, 7.85, 32.25], [8.04, 0.34, 31.36], [7.03, 1.06, 30.47], [3.24, 8.56, 29.58], [4.26, 7.86, 28.69], [8.04, 0.35, 27.73], [7.02, 1.07, 26.8], [3.14, 8.46, 25.99], [3.91, 7.36, 25.31], [-0.39, 1.27, 38.73], [7.86, 0.07, 39.39], [1.56, 8.32, 38.41], [3.49, 0.34, 37.57], [-0.29, 7.84, 36.68], [0.72, 7.13, 35.79], [1.48, 8.2, 34.91], [3.5, 0.34, 34.02], [-0.29, 7.85, 33.14], [0.72, 7.13, 32.25], [1.48, 8.2, 31.36], [3.5, 0.34, 30.47], [-0.29, 7.85, 29.58], [0.71, 7.12, 28.7], [1.47, 8.2, 27.88], [3.5, 0.33, 27.02], [-0.22, 7.92, 26.0], [0.96, 7.48, 25.13], [5.16, 0.56, 38.73], [1.29, 7.93, 39.39]], "largest_force_eV_per_A": 0.211}, "notes_on_the_results": {"warnings": ["Alone, the slab of C has states deep in its gap, as a face that isn't fully reconstructed does. Its bare levels, the dipole and the work may therefore be far from a real surface's, and so may the line-up where the crystals hardly bond.", "The joined cell has next to no gap in r²SCAN, so the offsets depend on how the states there are filled."]}, "run_times": ["structure search with the learned potential PET-MAD and D3 (316 atoms): 1,829 s on 16 vCPUs (AMD EPYC).", "r²SCAN+rVV10 potentials and edges of a bulk crystal in our DFT code, 2 runs (2 to 40 atoms): 7 to 13 s each on 16 vCPUs (AMD EPYC, Intel Xeon).", "HSE06 band edges of a bulk crystal in our DFT code (40 atoms): 229 s on 60 vCPUs (Intel Xeon).", "HSE06 band edges of a bulk crystal in our DFT code (2 atoms): 4 s on 16 vCPUs (AMD EPYC).", "r²SCAN+rVV10 relaxation of a slab in our DFT code, 7 runs (100 to 316 atoms): 75 to 2,041 s each on 16 vCPUs (AMD EPYC, Intel Xeon).", "r²SCAN+rVV10 single point of a slab in our DFT code, 2 runs (316 atoms): 271 to 288 s each on 60 vCPUs (AMD EPYC, Intel Xeon).", "r²SCAN+rVV10 single point of a slab in our DFT code, 3 runs (100 to 216 atoms): 83 to 107 s each on 16 vCPUs (AMD EPYC)."]}